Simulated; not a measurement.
{"series": "Adsorption of the compounds M(NMe2)4 on Mo(110), with half a layer of O in threefold hollows (2×1)", "what_changes": "the central atom M", "about": "These values are gathered from the members' own records, and the series may have further members that aren't given here. A pair of members is compared in the methods that have both. The methods disagree on it if two put it in opposite orders, each by more than any stated margin, and it's otherwise too close to tell if one is within that margin. Signs are counted likewise. A percentage is null where the mean size is within the margin. Agreement between methods doesn't show that they're right.", "quantities": [{"quantity": "adsorption energy, in eV", "methods_and_checks": ["Plane-wave PAW DFT, with one adsorbate in a periodic slab's cell. A learned potential proposed the poses, r²SCAN+rVV10 relaxed the best, and the other functionals took its lowest structure, which they relaxed again on metals and left as it was elsewhere, so another form may be lower in them. Each value is for the lowest structure found in which the adsorbate stays whole, counted from the clean slab and the free adsorbate, and is negative for binding. A member that reacted in every start, or in effect in its lowest structure, is missing. Reactions weren't searched for and no barrier was calculated, so a member with no remark on a lower product may be only metastable too. Members can also differ in their cell, as each one's coverage shows, and unlike surfaces in their slab's thickness and in how fully they're ended."], "members": [{"member": "Ti(NMe2)4", "note": "0.9 per nm²; Ti bonded to the surface's O at 2.07 Å; the search also met a lower product of a reaction, at -3.03 eV in r²SCAN+rVV10; its class is unchecked against measurements", "r²SCAN+rVV10": -2.24, "rev-vdW-DF2": -1.72, "vdW-DF2": -1.12}, {"member": "Zr(NMe2)4", "note": "0.9 per nm²; Zr bonded to the surface's O at 2.21 Å, with 1 Zr–N bond much stretched; its class is unchecked against measurements; its own record has a doubt", "r²SCAN+rVV10": -3.42, "rev-vdW-DF2": -2.85, "vdW-DF2": -2.19}, {"member": "Mo(NMe2)4", "note": "0.9 per nm²; Mo bonded to the surface's O at 2.14 Å; its class is unchecked against measurements", "r²SCAN+rVV10": -2.79, "rev-vdW-DF2": -2.26, "vdW-DF2": -1.73}, {"member": "Sn(NMe2)4", "note": "0.9 per nm²; N bonded to the surface's Mo at 2.30 Å; its class is unchecked against measurements", "r²SCAN+rVV10": -2.9, "rev-vdW-DF2": -2.4, "vdW-DF2": -1.8}, {"member": "Hf(NMe2)4", "note": "0.9 per nm²; Hf bonded to the surface's O at 2.18 Å, with 1 Hf–N bond much stretched; the search also met a lower product of a reaction, at -3.79 eV in r²SCAN+rVV10; its class is unchecked against measurements; its own record has a doubt", "r²SCAN+rVV10": -3.36, "rev-vdW-DF2": -2.78, "vdW-DF2": -2.11}], "agreement": {"margin": 0.05, "all methods": {"on_each_member's_sign": {"agree": 5, "disagree": 0}, "on_each_pair's_order": {"agree": 10, "disagree": 0}}, "rev-vdW-DF2 against r²SCAN+rVV10": {"on_each_member's_sign": {"agree": 5, "disagree": 0}, "on_each_pair's_order": {"agree": 10, "disagree": 0}, "mean_difference": 0.54, "mean_absolute_difference_as_percent_of_the_mean_size": 18.4, "mean_absolute_difference_in_changes_between_members_as_percent_of_their_mean_size": 7.2}, "vdW-DF2 against r²SCAN+rVV10": {"on_each_member's_sign": {"agree": 5, "disagree": 0}, "on_each_pair's_order": {"agree": 10, "disagree": 0}, "mean_difference": 1.15, "mean_absolute_difference_as_percent_of_the_mean_size": 39.2, "mean_absolute_difference_in_changes_between_members_as_percent_of_their_mean_size": 17.4}}}]}